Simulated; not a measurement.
{"material": "R-3 MgTiO₃(01-12) on Pca2₁ Bi₂MoO₆(120)", "family": "junctions of semiconductors and insulators", "design": {"substrate": "Bi2MoO6", "film": "MgTiO3", "fit": 1}, "method": "One abrupt interface between two stoichiometric slabs in vacuum, at 0 K, with the film strained to the substrate. Indices are on the axes of each space group's standard setting. Each crystal was relaxed beforehand in r²SCAN+rVV10 in VASP. The learned potential PET-MAD ranked its faces and endings, and with D3 chose the arrangement, and but for magnetic metals and some other magnets set the film's thinning and inner displacements and each slab's far face, which DFT holds as they are. r²SCAN+rVV10 in our DFT code (PAW, 480 eV, dipole correction) relaxed up to 6 Å on each side of the interface, and the same atoms of each slab alone, for up to three pairs of endings. The values are those of the pair with the highest work of separation less the cost of its two cuts, which is the potential's less what the bare slabs gain in DFT. Band edges are those of the unstrained bulk crystals in HSE06, plus any spin–orbit shift from r²SCAN in VASP, lined up by the atoms' potentials in each slab's middle, and followed to the interface along any field there.", "check_against_measurements": {"summary": "The valence offsets were compared with published measurements on 103 pairs, whatever face was measured, and the conduction offsets on 40, many of them derived from measured gaps. They were 0.91 and 0.93 eV off (root mean square). Half of the valence offsets were within 0.38 eV, but 19 missed by over 1 eV, and the worst by 3.9 eV. Sorted afterwards, those with a face that is said to be made neutral by a partly filled plane, or with a warning of a field, did no better than predicting no change, and those with a gap of over 6 eV were about 1.2 eV off. The work and the dipole are unchecked. About a fifth of the library was added after this comparison: most of its magnets, ordered alloys and semimetals, every crystal of over 24 atoms, and those with Pr, Nd or a noble gas.", "properties": {"valence offset": {"bar": "missed, with a mean error in a change of 0.92 eV, against a bar of 0.35 and 1.76 for predicting no change", "least_change_taken_as_resolved": "0.95 eV"}, "conduction offset": {"bar": "missed, with a mean error in a change of 0.70 eV, against a bar of 0.35 and 1.42 for predicting no change", "least_change_taken_as_resolved": "0.95 eV"}}}, "known_limit": "Our DFT code often warns that a k-mesh, which is shifted off Γ, lacks the crystal's symmetry. For 107 bulk crystals with that warning, the HSE06 gaps were within 0.1 eV of VASP's. Its effect on the slabs is untested.", "warnings": ["Only those faces of Bi₂MoO₆ that have small cells were tried, so it may have one of lower energy.", "Nothing tests how far the two crystals would react in time, or whether this interface could be grown. Other faces, endings or oxygen contents can give very different values."], "caution": "Some of these results are doubtful; see the notes after them.", "substrate": {"formula": "Bi2MoO6", "space_group": "Pca2_1", "lattice_lengths_A": [5.474, 16.184, 5.473], "face": "(120)", "cells_in_the_ending": 1, "outer_planes_before_relaxing": "O₂, Mo at 1.0 Å, Bi₂O at 1.7 Å, O₇ at 2.1 Å (the cut goes through a plane of O₉, and leaves it partly filled, with O₂)", "on_the_relaxed_bare_face": "each element's outermost atom lies at a depth of 0.0 Å for O, 1.1 Å for Mo and 1.9 Å for Bi", "hse06_gap_eV": 3.05, "r2scan_rvv10_gap_without_spin_orbit_coupling_eV": 2.25, "spin_orbit_coupling_included": true, "bare_ionisation_energy_eV": 7.45, "bare_electron_affinity_eV": 4.4}, "film": {"formula": "MgTiO3", "space_group": "R-3", "lattice_lengths_A": [5.045, 5.045, 13.805], "face": "(01-12)", "cells_in_the_ending": 1, "outer_planes_before_relaxing": "O₂, MgTi at 0.4 Å, O₂ at 1.2 Å, MgTiO at 2.1 Å", "on_the_relaxed_bare_face": "each element's outermost atom lies at a depth of 0.0 Å for O, 0.4 Å for Mg and 0.5 Å for Ti", "note": "The lattice lengths are the unstrained crystal's, and the bare levels the strained film's.", "hse06_gap_eV": 5.27, "r2scan_rvv10_gap_without_spin_orbit_coupling_eV": 4.02, "spin_orbit_coupling_included": false, "bare_ionisation_energy_eV": 7.62, "bare_electron_affinity_eV": 2.35}, "fit": "4 cells of MgTiO₃(01-12) on 1 of Bi₂MoO₆(120), with [01-1-1] along [001], in 106.9 Å² and 344 atoms; the film is strained by +0.5% and −3.2% in the plane and +1.7% along its normal", "values": {"valence_offset_eV": -0.46, "conduction_offset_eV": 1.76, "work_of_separation_J_per_m2": 1.04, "shortest_distance_across_A": 1.89, "interface_dipole_eV": -0.29, "alignment": "straddling (type I), with the lower conduction edge in Bi₂MoO₆ and the higher valence edge in Bi₂MoO₆"}, "standard_errors": {}, "definitions": {"valence_offset_eV": "The film's valence edge less the substrate's.", "conduction_offset_eV": "The film's conduction edge less the substrate's.", "work_of_separation_J_per_m2": "The energy to part the interface into two relaxed slabs, with the film still strained.", "shortest_distance_across_A": "The shortest distance between an atom of the substrate and one of the film.", "interface_dipole_eV": "How far joining raises the film's levels against the substrate's, from where a common vacuum level puts them."}, "search": ["the learned potential PET-MAD, with D3's dispersion, relaxed 64 placings of 2 pairs of endings, and has a work of separation of 1.14 J/m² for this one", "Bi₂MoO₆ ends, before relaxing and in one cell of its face, in O₂, Mo at 1.0 Å, Bi₂O at 1.7 Å, O₇ at 2.1 Å (the cut goes through a plane of O₉, and leaves it partly filled, with O₂)", "MgTiO₃ ends, before relaxing and in one cell of its face, in O₂, MgTi at 0.4 Å, O₂ at 1.2 Å, MgTiO at 2.1 Å"], "other_endings": ["in the same DFT with Bi₂MoO₆ ending in O₂, Bi at 0.4 Å, Mo at 1.0 Å, BiO at 1.7 Å (the cut goes through a plane of O₉, and leaves it partly filled, with O₂), which ranks 0.27 J/m² behind: valence offset −1.27 eV, conduction offset +0.95 eV, dipole −0.64 eV and work of separation 0.74 J/m², with a bare ionisation energy of 7.00 eV for Bi₂MoO₆ and Ti–O nearest across (its joined cell's furthest atom, of O, moved 1.11 Å)"], "bonding": "shortest distance across 1.89 Å (Mg–O, the film's atom first); contacts within 1.17 times their covalent radii and 0.7 Å of both atoms' shortest: Mg–O 2.8 per nm² at 1.89–2.15 Å, Ti–O 3.7 per nm² at 1.95–2.08 Å, O–Bi 2.8 per nm² at 2.06–2.26 Å, O–Mo 0.9 per nm² at 2.31 Å", "structure": {"cell_A": [[5.473, 0.0, 0.0], [0.0, 19.539, 0.0], [0.0, 0.0, 51.2]], "symbols": "O O Mo Bi Bi O O O O O O O O Bi Bi O O Mo Mo O Bi O Bi O O O O O O O O O O Bi Bi Mo Mo Bi Bi O O O O O O O O O O Bi Bi O O Mo Mo O Bi O Bi O O O O O O O O O O Bi Bi Mo Mo Bi Bi O O O O O O O O O O Bi Bi O O Mo Mo O Bi O Bi O O O O O O O O O O Bi Bi Mo Mo Bi Bi O O O O O O O O O O Bi Bi O O Mo Mo O Bi O Bi O O O O O O O O Bi Bi Mo O O O O Ti Mg O O Mg Ti O O O O Ti Mg O O Mg Ti O O O O Ti Mg O O Mg Ti O O O O Ti Mg O O Mg Ti O O O O Ti Mg O O Mg Ti O O O O Ti Mg O O Mg Ti O O O O Ti Mg O O Mg Ti O O O O Ti Mg O O Mg Ti O O O O Ti Mg O O Mg Ti O O O O Ti Mg O O Mg Ti O O O O Ti Mg O O Mg Ti O O O O Ti Mg O O Mg Ti O O O O Ti Mg O O Mg Ti O O O O Ti Mg O O Mg Ti O O O O Ti Mg O O Mg Ti O O O O Ti Mg O O Mg Ti O O O O Ti Mg O O Mg Ti O O O O Ti Mg O O Mg Ti O O O O Ti Mg O O Mg Ti O O O O Ti Mg O O Mg Ti O O", "substrate_atoms": 144, "positions_from_the_learned_potential_A": [[3.65, 7.04, 7.18], [0.16, 5.18, 6.64], [5.08, 6.28, 7.82], [2.81, 11.96, 8.81], [0.2, 2.27, 8.63], [0.63, 7.69, 8.34], [0.79, 13.96, 8.5], [3.6, 3.03, 8.9], [1.78, 5.24, 8.81], [1.47, 10.36, 8.98], [4.47, 0.55, 9.12], [1.57, 0.43, 9.0], [4.08, 10.3, 9.07], [2.61, 8.44, 9.1], [0.21, 18.34, 9.36], [4.46, 5.44, 9.38], [4.04, 15.3, 9.41], [2.77, 4.37, 9.89], [5.34, 14.27, 9.93], [1.31, 3.13, 10.43], [2.8, 0.66, 10.75], [1.83, 12.81, 10.69], [5.44, 10.23, 10.76], [1.53, 8.38, 11.09], [4.36, 18.23, 11.11], [1.62, 18.22, 11.07], [4.28, 8.36, 11.15], [4.47, 12.76, 10.51], [0.66, 15.28, 11.23], [4.13, 3.13, 11.39], [2.78, 5.42, 11.37], [0.52, 1.04, 11.68], [3.26, 10.81, 11.74], [2.86, 16.43, 11.68], [0.1, 6.64, 11.65], [2.79, 12.48, 12.2], [0.07, 2.75, 12.33], [2.8, 8.71, 12.89], [0.03, 18.65, 12.95], [0.58, 4.41, 12.88], [3.45, 14.11, 12.71], [0.51, 9.78, 13.29], [1.47, 12.21, 13.32], [3.34, 19.48, 13.33], [2.03, 2.37, 13.39], [1.55, 6.95, 13.41], [4.35, 16.72, 13.42], [1.61, 16.67, 13.49], [4.28, 6.89, 13.5], [2.75, 5.15, 13.77], [0.08, 14.91, 13.79], [4.77, 2.1, 13.79], [4.2, 11.83, 13.88], [2.84, 1.27, 14.53], [0.1, 11.0, 14.62], [1.47, 0.44, 15.27], [2.81, 16.9, 15.36], [2.03, 10.17, 15.36], [0.02, 7.12, 15.38], [1.55, 5.38, 15.66], [4.35, 15.14, 15.66], [1.61, 15.09, 15.73], [4.28, 5.32, 15.74], [4.77, 9.9, 15.76], [0.6, 12.32, 15.82], [4.2, 0.06, 15.83], [3.25, 2.49, 15.86], [0.6, 17.61, 16.1], [3.25, 7.83, 16.17], [2.81, 13.27, 16.21], [0.02, 3.49, 16.23], [2.84, 9.52, 16.81], [0.1, 19.22, 16.88], [2.75, 5.72, 17.46], [0.08, 15.47, 17.47], [0.51, 1.38, 17.52], [3.34, 11.13, 17.59], [0.51, 6.71, 17.82], [1.47, 9.14, 17.86], [3.34, 16.42, 17.86], [2.03, 18.84, 17.93], [1.55, 3.88, 17.95], [4.35, 13.65, 17.96], [1.61, 13.6, 18.02], [4.28, 3.82, 18.03], [2.75, 2.08, 18.3], [0.08, 11.84, 18.32], [4.77, 18.57, 18.32], [4.2, 8.77, 18.41], [2.84, 17.74, 19.06], [0.1, 7.93, 19.15], [1.47, 16.91, 19.81], [2.81, 13.83, 19.9], [2.03, 7.1, 19.9], [0.02, 4.05, 19.91], [1.55, 2.31, 20.19], [4.35, 12.07, 20.19], [1.6, 12.07, 20.45], [4.32, 2.22, 20.24], [4.77, 6.78, 20.26], [0.58, 9.26, 20.32], [4.2, 16.36, 20.36], [3.33, 18.9, 20.43], [0.84, 14.62, 21.06], [3.25, 4.76, 20.77], [2.62, 10.08, 20.94], [5.47, 0.4, 20.79], [2.93, 6.5, 21.29], [5.46, 16.16, 21.56], [2.79, 2.64, 21.94], [0.01, 12.31, 22.03], [0.46, 17.81, 22.09], [3.43, 8.14, 22.1], [0.65, 3.78, 22.16], [1.56, 6.22, 22.37], [3.18, 13.34, 23.27], [1.93, 15.97, 23.41], [1.54, 0.85, 22.69], [3.96, 10.76, 22.71], [1.15, 10.39, 22.64], [4.33, 0.79, 22.62], [2.84, 18.61, 23.11], [5.03, 9.15, 23.57], [4.58, 15.64, 23.0], [4.35, 5.79, 22.91], [2.73, 14.68, 24.31], [0.29, 4.97, 23.52], [1.45, 14.0, 25.32], [2.13, 11.13, 24.99], [2.51, 4.12, 23.9], [0.14, 0.9, 24.49], [1.51, 18.73, 25.02], [4.01, 10.35, 25.58], [1.31, 9.16, 25.44], [4.38, 18.63, 24.66], [5.1, 3.66, 24.54], [0.82, 6.21, 24.78], [3.85, 15.26, 25.63], [3.36, 1.81, 25.49], [2.56, 7.27, 25.24], [0.21, 16.95, 25.18], [3.2, 3.68, 25.48], [3.85, 5.39, 26.05], [1.67, 3.97, 26.2], [4.31, 7.95, 44.56], [1.65, 7.04, 44.42], [2.68, 3.56, 44.02], [5.27, 6.29, 44.12], [1.08, 4.74, 43.51], [3.67, 5.29, 43.36], [5.01, 3.81, 42.61], [2.17, 6.07, 42.61], [2.95, 7.82, 42.28], [0.26, 6.87, 42.14], [2.06, 5.48, 40.85], [4.84, 4.54, 40.71], [0.14, 6.2, 40.44], [2.91, 8.6, 40.41], [4.18, 7.11, 39.67], [1.29, 7.67, 39.58], [2.58, 6.19, 38.84], [5.34, 8.61, 38.82], [0.63, 5.37, 38.54], [3.41, 4.41, 38.43], [5.2, 7.95, 37.08], [2.5, 6.99, 36.97], [3.27, 3.75, 36.69], [0.56, 6.17, 36.67], [1.84, 4.69, 35.93], [4.42, 5.23, 35.83], [0.23, 3.75, 35.09], [2.99, 6.17, 35.06], [3.76, 7.81, 34.79], [1.06, 6.85, 34.68], [2.86, 5.5, 33.32], [0.15, 4.55, 33.21], [0.92, 6.19, 32.94], [3.68, 8.61, 32.91], [4.98, 7.12, 32.2], [2.08, 7.69, 32.1], [3.37, 6.2, 31.37], [0.66, 8.64, 31.31], [1.42, 5.38, 31.08], [4.18, 4.41, 31.02], [0.55, 7.98, 29.62], [3.31, 7.02, 29.53], [3.94, 3.7, 29.3], [1.36, 6.22, 29.2], [2.57, 4.69, 28.63], [5.23, 5.2, 28.53], [0.85, 3.63, 27.87], [3.86, 6.19, 27.81], [4.65, 7.73, 27.39], [2.02, 6.98, 27.21], [4.31, 12.83, 44.56], [1.65, 11.93, 44.42], [2.68, 8.44, 44.02], [5.27, 11.18, 44.12], [1.08, 9.63, 43.51], [3.67, 10.17, 43.36], [5.01, 8.7, 42.61], [2.17, 10.95, 42.61], [2.95, 12.7, 42.28], [0.26, 11.76, 42.14], [2.06, 10.36, 40.85], [4.84, 9.43, 40.71], [0.14, 11.08, 40.44], [2.91, 13.48, 40.41], [4.18, 12.0, 39.67], [1.29, 12.56, 39.58], [2.58, 11.07, 38.84], [5.34, 13.49, 38.82], [0.63, 10.26, 38.54], [3.41, 9.29, 38.43], [5.2, 12.83, 37.08], [2.5, 11.87, 36.97], [3.27, 8.63, 36.69], [0.56, 11.05, 36.67], [1.84, 9.57, 35.93], [4.42, 10.11, 35.83], [0.23, 8.63, 35.09], [2.99, 11.05, 35.06], [3.76, 12.7, 34.79], [1.06, 11.74, 34.68], [2.86, 10.39, 33.32], [0.15, 9.43, 33.21], [0.92, 11.07, 32.94], [3.68, 13.49, 32.91], [4.98, 12.01, 32.17], [2.08, 12.58, 32.07], [3.37, 11.12, 31.29], [0.65, 13.48, 31.26], [1.45, 10.28, 31.03], [4.22, 9.33, 30.92], [0.58, 12.83, 29.56], [3.36, 11.85, 29.36], [4.09, 8.7, 29.18], [1.43, 11.06, 29.08], [2.69, 9.55, 28.36], [5.28, 10.11, 28.29], [1.0, 8.68, 27.5], [3.89, 11.07, 27.47], [4.7, 12.62, 27.26], [2.02, 11.72, 27.05], [4.31, 17.72, 44.56], [1.65, 16.81, 44.42], [2.68, 13.32, 44.02], [5.27, 16.06, 44.12], [1.08, 14.51, 43.51], [3.67, 15.06, 43.36], [5.01, 13.58, 42.61], [2.17, 15.84, 42.61], [2.95, 17.59, 42.28], [0.26, 16.64, 42.14], [2.06, 15.25, 40.85], [4.84, 14.31, 40.71], [0.14, 15.97, 40.44], [2.91, 18.37, 40.41], [4.18, 16.88, 39.67], [1.29, 17.44, 39.58], [2.58, 15.96, 38.84], [5.34, 18.38, 38.82], [0.63, 15.14, 38.54], [3.41, 14.18, 38.43], [5.2, 17.72, 37.08], [2.5, 16.76, 36.97], [3.27, 13.52, 36.69], [0.56, 15.94, 36.67], [1.84, 14.46, 35.93], [4.42, 15.0, 35.83], [0.23, 13.52, 35.09], [2.99, 15.94, 35.06], [3.76, 17.58, 34.79], [1.06, 16.62, 34.68], [2.86, 15.27, 33.32], [0.15, 14.32, 33.21], [0.92, 15.96, 32.94], [3.68, 18.38, 32.91], [4.97, 16.89, 32.17], [2.09, 17.44, 32.07], [3.35, 15.95, 31.26], [0.65, 18.34, 31.32], [1.42, 15.16, 31.02], [4.22, 14.18, 30.85], [0.54, 17.71, 29.58], [3.32, 16.73, 29.35], [4.12, 13.54, 29.07], [1.25, 15.87, 29.09], [2.62, 14.4, 28.3], [5.19, 14.95, 28.18], [1.04, 13.51, 27.34], [3.58, 16.0, 27.53], [4.72, 17.44, 27.18], [1.89, 16.66, 27.1], [4.31, 3.06, 44.56], [1.65, 2.16, 44.42], [2.68, 18.21, 44.02], [5.27, 1.41, 44.12], [1.08, 19.39, 43.51], [3.67, 0.4, 43.36], [5.01, 18.47, 42.61], [2.17, 1.18, 42.61], [2.95, 2.93, 42.28], [0.26, 1.99, 42.14], [2.06, 0.6, 40.85], [4.84, 19.2, 40.71], [0.14, 1.31, 40.44], [2.91, 3.71, 40.41], [4.18, 2.23, 39.67], [1.29, 2.79, 39.58], [2.58, 1.31, 38.84], [5.34, 3.73, 38.82], [0.63, 0.49, 38.54], [3.41, 19.06, 38.43], [5.2, 3.06, 37.08], [2.5, 2.1, 36.97], [3.27, 18.4, 36.69], [0.56, 1.28, 36.67], [1.84, 19.34, 35.93], [4.42, 0.34, 35.83], [0.23, 18.4, 35.09], [2.99, 1.28, 35.06], [3.76, 2.93, 34.79], [1.06, 1.97, 34.68], [2.86, 0.62, 33.32], [0.15, 19.2, 33.21], [0.92, 1.3, 32.94], [3.68, 3.72, 32.91], [4.95, 2.21, 32.23], [2.06, 2.79, 32.1], [3.35, 1.29, 31.37], [0.62, 3.74, 31.36], [1.42, 0.45, 31.08], [4.2, 19.06, 30.88], [0.4, 2.95, 29.71], [3.23, 2.03, 29.52], [4.12, 18.46, 29.13], [1.17, 1.17, 29.26], [2.62, 19.26, 28.39], [5.11, 0.28, 28.18], [1.05, 18.4, 27.62], [3.39, 1.39, 27.53], [4.33, 3.04, 27.4], [1.7, 1.85, 27.48]], "relaxed_positions_A": [[3.65, 7.04, 7.18], [0.16, 5.18, 6.64], [5.08, 6.28, 7.82], [2.81, 11.96, 8.81], [0.2, 2.27, 8.63], [0.63, 7.69, 8.34], [0.79, 13.96, 8.5], [3.6, 3.03, 8.9], [1.78, 5.24, 8.81], [1.47, 10.36, 8.98], [4.47, 0.55, 9.12], [1.57, 0.43, 9.0], [4.08, 10.3, 9.07], [2.61, 8.44, 9.1], [0.21, 18.34, 9.36], [4.46, 5.44, 9.38], [4.04, 15.3, 9.41], [2.77, 4.37, 9.89], [5.34, 14.27, 9.93], [1.31, 3.13, 10.43], [2.8, 0.66, 10.75], [1.83, 12.81, 10.69], [5.44, 10.23, 10.76], [1.53, 8.38, 11.09], [4.36, 18.23, 11.11], [1.62, 18.22, 11.07], [4.28, 8.36, 11.15], [4.47, 12.76, 10.51], [0.66, 15.28, 11.23], [4.13, 3.13, 11.39], [2.78, 5.42, 11.37], [0.52, 1.04, 11.68], [3.26, 10.81, 11.74], [2.86, 16.43, 11.68], [0.1, 6.64, 11.65], [2.79, 12.48, 12.2], [0.07, 2.75, 12.33], [2.8, 8.71, 12.89], [0.03, 18.65, 12.95], [0.58, 4.41, 12.88], [3.45, 14.11, 12.71], [0.51, 9.78, 13.29], [1.47, 12.21, 13.32], [3.34, 19.48, 13.33], [2.03, 2.37, 13.39], [1.55, 6.95, 13.41], [4.35, 16.72, 13.42], [1.61, 16.67, 13.49], [4.28, 6.89, 13.5], [2.75, 5.15, 13.77], [0.08, 14.91, 13.79], [4.77, 2.1, 13.79], [4.2, 11.83, 13.88], [2.84, 1.27, 14.53], [0.1, 11.0, 14.62], [1.47, 0.44, 15.27], [2.81, 16.9, 15.36], [2.03, 10.17, 15.36], [0.02, 7.12, 15.38], [1.55, 5.38, 15.66], [4.35, 15.14, 15.66], [1.61, 15.09, 15.73], [4.28, 5.32, 15.74], [4.77, 9.9, 15.76], [0.6, 12.32, 15.82], [4.2, 0.06, 15.83], [3.25, 2.49, 15.86], [0.6, 17.61, 16.1], [3.25, 7.83, 16.17], [2.81, 13.27, 16.21], [0.02, 3.49, 16.23], [2.84, 9.52, 16.81], [0.1, 19.22, 16.88], [2.75, 5.72, 17.46], [0.08, 15.47, 17.47], [0.51, 1.38, 17.52], [3.34, 11.13, 17.59], [0.51, 6.71, 17.82], [1.47, 9.14, 17.86], [3.34, 16.42, 17.86], [2.03, 18.84, 17.93], [1.55, 3.88, 17.95], [4.35, 13.65, 17.96], [1.61, 13.6, 18.02], [4.28, 3.82, 18.03], [2.75, 2.08, 18.3], [0.08, 11.84, 18.32], [4.77, 18.57, 18.32], [4.2, 8.77, 18.41], [2.84, 17.74, 19.06], [0.1, 7.93, 19.15], [1.47, 16.91, 19.81], [2.81, 13.83, 19.9], [2.03, 7.1, 19.9], [0.02, 4.05, 19.91], [1.55, 2.31, 20.19], [4.35, 12.07, 20.19], [1.6, 12.07, 20.44], [4.32, 2.22, 20.23], [4.77, 6.79, 20.26], [0.58, 9.26, 20.31], [4.2, 16.35, 20.34], [3.33, 18.9, 20.42], [0.87, 14.64, 21.05], [3.26, 4.76, 20.76], [2.62, 10.09, 20.95], [5.48, 0.42, 20.82], [2.92, 6.49, 21.3], [5.47, 16.17, 21.56], [2.79, 2.65, 21.95], [0.0, 12.31, 22.04], [0.45, 17.82, 22.08], [3.42, 8.13, 22.11], [0.65, 3.79, 22.16], [1.55, 6.21, 22.35], [3.17, 13.33, 23.26], [1.94, 15.99, 23.42], [1.53, 0.85, 22.7], [3.96, 10.76, 22.71], [1.13, 10.38, 22.62], [4.32, 0.8, 22.64], [2.83, 18.59, 23.13], [5.03, 9.16, 23.6], [4.58, 15.62, 22.98], [4.35, 5.79, 22.92], [2.74, 14.68, 24.3], [0.28, 4.95, 23.53], [1.45, 14.01, 25.31], [2.12, 11.14, 24.99], [2.48, 4.12, 23.91], [0.13, 0.89, 24.5], [1.51, 18.72, 25.0], [4.0, 10.35, 25.56], [1.3, 9.17, 25.43], [4.39, 18.61, 24.65], [5.06, 3.64, 24.53], [0.81, 6.22, 24.76], [3.86, 15.26, 25.62], [3.34, 1.81, 25.5], [2.56, 7.26, 25.24], [0.23, 16.93, 25.2], [3.18, 3.68, 25.5], [3.82, 5.39, 26.04], [1.64, 3.97, 26.21], [4.31, 7.95, 44.58], [1.65, 7.04, 44.44], [2.67, 3.56, 44.04], [5.27, 6.29, 44.14], [1.08, 4.74, 43.53], [3.67, 5.29, 43.38], [5.01, 3.81, 42.63], [2.16, 6.07, 42.63], [2.95, 7.82, 42.3], [0.26, 6.87, 42.16], [2.06, 5.48, 40.87], [4.83, 4.54, 40.73], [0.13, 6.2, 40.45], [2.91, 8.6, 40.43], [4.18, 7.12, 39.69], [1.29, 7.67, 39.6], [2.58, 6.19, 38.86], [5.33, 8.61, 38.84], [0.63, 5.37, 38.56], [3.4, 4.41, 38.45], [5.2, 7.95, 37.1], [2.5, 6.99, 36.99], [3.27, 3.75, 36.71], [0.55, 6.17, 36.69], [1.84, 4.69, 35.94], [4.41, 5.23, 35.85], [0.23, 3.75, 35.11], [2.99, 6.17, 35.08], [3.75, 7.81, 34.81], [1.06, 6.85, 34.69], [2.85, 5.51, 33.34], [0.15, 4.55, 33.23], [0.92, 6.19, 32.95], [3.68, 8.61, 32.93], [4.97, 7.13, 32.2], [2.07, 7.69, 32.1], [3.36, 6.21, 31.39], [0.66, 8.64, 31.33], [1.41, 5.38, 31.09], [4.16, 4.41, 31.02], [0.53, 7.98, 29.61], [3.3, 7.02, 29.53], [3.93, 3.7, 29.32], [1.34, 6.22, 29.21], [2.56, 4.69, 28.63], [5.21, 5.21, 28.53], [0.84, 3.63, 27.88], [3.85, 6.2, 27.81], [4.63, 7.74, 27.37], [2.0, 6.98, 27.21], [4.31, 12.83, 44.58], [1.65, 11.93, 44.44], [2.67, 8.44, 44.04], [5.27, 11.18, 44.14], [1.08, 9.63, 43.53], [3.67, 10.17, 43.38], [5.01, 8.7, 42.63], [2.16, 10.95, 42.63], [2.95, 12.7, 42.3], [0.26, 11.76, 42.16], [2.06, 10.37, 40.87], [4.83, 9.43, 40.73], [0.13, 11.08, 40.45], [2.91, 13.49, 40.43], [4.18, 12.0, 39.69], [1.29, 12.56, 39.6], [2.58, 11.08, 38.86], [5.33, 13.5, 38.84], [0.63, 10.26, 38.56], [3.4, 9.3, 38.45], [5.2, 12.83, 37.1], [2.5, 11.87, 36.99], [3.27, 8.63, 36.71], [0.55, 11.05, 36.69], [1.84, 9.57, 35.94], [4.41, 10.12, 35.85], [0.23, 8.63, 35.11], [2.99, 11.05, 35.08], [3.75, 12.7, 34.81], [1.06, 11.74, 34.69], [2.85, 10.39, 33.34], [0.15, 9.43, 33.23], [0.92, 11.07, 32.95], [3.68, 13.5, 32.93], [4.98, 12.02, 32.18], [2.08, 12.58, 32.07], [3.37, 11.12, 31.3], [0.65, 13.49, 31.28], [1.44, 10.28, 31.04], [4.21, 9.33, 30.92], [0.57, 12.84, 29.56], [3.36, 11.85, 29.36], [4.08, 8.7, 29.18], [1.42, 11.07, 29.1], [2.67, 9.55, 28.35], [5.27, 10.12, 28.29], [0.98, 8.68, 27.49], [3.88, 11.08, 27.47], [4.7, 12.63, 27.26], [2.02, 11.73, 27.05], [4.31, 17.72, 44.58], [1.65, 16.81, 44.44], [2.67, 13.33, 44.04], [5.27, 16.06, 44.14], [1.08, 14.51, 43.53], [3.67, 15.06, 43.38], [5.01, 13.58, 42.63], [2.16, 15.84, 42.63], [2.95, 17.59, 42.3], [0.26, 16.64, 42.16], [2.06, 15.25, 40.87], [4.83, 14.31, 40.73], [0.13, 15.97, 40.45], [2.91, 18.37, 40.43], [4.18, 16.88, 39.69], [1.29, 17.44, 39.6], [2.58, 15.96, 38.86], [5.33, 18.38, 38.84], [0.63, 15.14, 38.56], [3.4, 14.18, 38.45], [5.2, 17.72, 37.1], [2.5, 16.76, 36.99], [3.27, 13.52, 36.71], [0.55, 15.94, 36.69], [1.84, 14.46, 35.94], [4.41, 15.0, 35.85], [0.23, 13.52, 35.11], [2.99, 15.94, 35.08], [3.75, 17.58, 34.81], [1.06, 16.62, 34.69], [2.85, 15.28, 33.34], [0.15, 14.32, 33.23], [0.92, 15.96, 32.95], [3.68, 18.38, 32.93], [4.96, 16.89, 32.17], [2.09, 17.45, 32.07], [3.35, 15.96, 31.28], [0.64, 18.35, 31.34], [1.42, 15.16, 31.02], [4.21, 14.19, 30.84], [0.52, 17.71, 29.59], [3.31, 16.74, 29.35], [4.13, 13.54, 29.08], [1.24, 15.87, 29.11], [2.62, 14.41, 28.29], [5.18, 14.96, 28.18], [1.04, 13.52, 27.33], [3.57, 16.01, 27.54], [4.72, 17.44, 27.17], [1.87, 16.66, 27.08], [4.31, 3.06, 44.58], [1.65, 2.16, 44.44], [2.67, 18.21, 44.04], [5.27, 1.41, 44.14], [1.08, 19.4, 43.53], [3.67, 0.4, 43.38], [5.01, 18.47, 42.63], [2.16, 1.18, 42.63], [2.95, 2.93, 42.3], [0.26, 1.99, 42.16], [2.06, 0.6, 40.87], [4.83, 19.2, 40.73], [0.13, 1.31, 40.45], [2.91, 3.72, 40.43], [4.18, 2.23, 39.69], [1.29, 2.79, 39.6], [2.58, 1.31, 38.86], [5.33, 3.73, 38.84], [0.63, 0.49, 38.56], [3.4, 19.07, 38.45], [5.2, 3.06, 37.1], [2.5, 2.1, 36.99], [3.27, 18.4, 36.71], [0.55, 1.28, 36.69], [1.84, 19.34, 35.94], [4.41, 0.35, 35.85], [0.23, 18.4, 35.11], [2.99, 1.28, 35.08], [3.75, 2.93, 34.81], [1.06, 1.97, 34.69], [2.85, 0.62, 33.34], [0.15, 19.2, 33.23], [0.92, 1.31, 32.95], [3.68, 3.73, 32.93], [4.95, 2.21, 32.23], [2.05, 2.8, 32.1], [3.34, 1.29, 31.39], [0.62, 3.75, 31.38], [1.41, 0.46, 31.09], [4.19, 19.07, 30.89], [0.38, 2.96, 29.71], [3.22, 2.03, 29.53], [4.11, 18.47, 29.16], [1.15, 1.18, 29.27], [2.61, 19.26, 28.39], [5.1, 0.29, 28.19], [1.04, 18.39, 27.65], [3.38, 1.38, 27.54], [4.31, 3.04, 27.4], [1.68, 1.85, 27.49]], "largest_force_eV_per_A": 0.079}, "notes_on_the_results": {"warnings": ["Bi₂MoO₆'s bare levels, and so the dipole, are those of its partly filled plane, and may be far from a real surface's. So may the line-up, where the crystals hardly bond.", "The joined cell has rearranged, moving an atom of O in Bi₂MoO₆ by 1.6 Å, and another search could end elsewhere.", "Alone, the slab of Bi₂MoO₆ has rearranged, moving an atom of O by 1.6 Å. Its bare levels are that slab's, and the work is measured against it."]}, "run_times": ["structure search with the learned potential PET-MAD and D3 (344 atoms): 1,718 s on 16 vCPUs (Intel Xeon).", "r²SCAN+rVV10 potentials and edges of a bulk crystal in our DFT code, 2 runs (10 to 36 atoms): 5 to 11 s each on 16 vCPUs (AMD EPYC).", "HSE06 band edges of a bulk crystal in our DFT code (36 atoms): 47 s on 60 vCPUs (AMD EPYC).", "HSE06 band edges of a bulk crystal in our DFT code (10 atoms): 7 s on 16 vCPUs (AMD EPYC).", "r²SCAN+rVV10 relaxation of a slab in our DFT code, 2 runs (344 atoms): 873 to 3,132 s each on 60 vCPUs (Intel Xeon).", "r²SCAN+rVV10 single point of a slab in our DFT code, 2 runs (344 atoms): 449 to 657 s each on 60 vCPUs (Intel Xeon).", "r²SCAN+rVV10 relaxation of a slab in our DFT code, 3 runs (144 to 200 atoms): 300 to 627 s each on 16 vCPUs (Intel Xeon).", "r²SCAN+rVV10 single point of a slab in our DFT code, 3 runs (144 to 200 atoms): 139 to 223 s each on 16 vCPUs (Intel Xeon)."]}